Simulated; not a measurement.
{"title": "Diffusion of V through tetragonal Mo₂N, as an interstitial", "series": ["Guests in tetragonal Mo₂N, between the sites", "V in conducting nitrides, between the sites"], "method": "Plane-wave PAW DFT in our DFT code, in a neutral periodic cell of the ideal crystal, of fixed size, at 0 K, with no zero-point energy or spin–orbit coupling. The learned potential PET-OMat-S 1.0 proposed starting structures, and gives none of the values. r²SCAN relaxed them with quicker settings: a 2×2×2 k-mesh, a smearing of 0.2 eV, coarser grids, larger cores for a host's late metals, and plane waves that fade out around 390 eV. r²SCAN's energies are single points at those structures, on a 6×6×6 mesh (interpolated from a coarser one) with that cutoff at 510 eV and a search for lower electronic and magnetic states, and are extrapolated from a smearing of 0.1 eV to none. PBEsol, RPBE and optB86b-vdW gave single points on the coarse mesh, with spin only where r²SCAN has moments and with those structures stretched to each one's own lattice, and take r²SCAN's correction for the mesh.", "search": "The potential found 26 forms and tried 80 paths between them. r²SCAN then made 33 relaxations, screened the saddles that could matter by single points, and made 24 climbing-image elastic bands, from bent starts. No saddle's vibrations were calculated. The search lets the guest push out a host atom that stays near, but adds no other defect to the ideal crystal. This is diffusion through the perfect lattice, while in a real film grain boundaries are often much faster.", "definitions": "The migration barrier is the highest saddle of the lowest path found on which the guest can travel without end, over the defect's lowest form. The highest saddle over the guest's own element is the solution energy plus the barrier. The guest comes from body-centred cubic V. A relaxation volume is by how much the defect would swell the crystal at a fixed shape (which the bulk modulus also assumes), and directions are on the conventional cell's three axes.", "known_errors": "Interstitials' barriers in compounds haven't been checked against measurements. In tests, a final mesh 1.6 times as dense moved 9 barriers by 0.01 eV on average (0.4% of their size, and 0.03 eV at most), and 21 vacancies' formation energies by 0.03 eV on average (1.4% of their size, and 0.13 eV at most). Cells of twice the size moved 14 barriers by 0.09 eV on average (3.0% of their size, and 0.39 eV at most), and 12 vacancies' formation energies by 0.07 eV on average (2.3% of their size, and 0.29 eV at most). VASP in our DFT code's place moved 7 barriers by 0.01 eV on average (0.3% of their size, and 0.02 eV at most), and 4 vacancies' formation energies by 0.01 eV on average (0.3% of their size, and 0.02 eV at most). The search can miss a lower path or form. Of 53 routes that a test searched again, twice as hard and with other potentials, 4 ended with a saddle or a resting form over 0.1 eV lower, and 2 with one that much higher, by up to 23% of the barrier. ", "doubts": ["Some of these results are doubtful; see the notes after them."], "host": {"name": "tetragonal Mo₂N", "structure": "β-Mo₂N type, which is rock salt with ordered vacancies on half the nitrogen sites", "space_group": "I4_1/amd (141)", "r²SCAN lattice constants, Å": [4.254, 4.254, 7.929], "r²SCAN bulk modulus, GPa": 318, "supercell": "96 sites, at least 11.63 Å from their images", "formation energy, eV per atom": {"r²SCAN": -0.32, "PBEsol": -0.41, "RPBE": -0.14, "optB86b-vdW": -0.39}, "r²SCAN mean Bader charges, e": {"Mo": 0.79, "N": -1.57}}, "values": {"migration barrier, eV": {"r²SCAN": 0.3, "PBEsol": -0.08, "RPBE": 0.09, "optB86b-vdW": 0.03}, "solution energy, eV": {"r²SCAN": 4.42, "PBEsol": 4.84, "RPBE": 4.41, "optB86b-vdW": 4.54}, "highest saddle over the guest's own element, eV": {"r²SCAN": 4.72, "PBEsol": 4.76, "RPBE": 4.49, "optB86b-vdW": 4.57}, "directions": "That barrier is for travel along [0 1 0] or any equivalent.", "migration barrier in all three dimensions, eV": {"r²SCAN": 0.59, "PBEsol": 0.32, "RPBE": 0.46, "optB86b-vdW": 0.36}, "agreement": "r²SCAN, PBEsol, RPBE and optB86b-vdW put the migration barrier from -0.08 to 0.30 eV, a spread of 127% of r²SCAN's value, and differ on its sign."}, "rates": {"about": "Each is log₁₀ of a rate in s⁻¹, as ν exp(−E/kT) with that functional's energy. ν is 3.4 THz, the frequency in a sine-shaped well of the limiting hop's r²SCAN height, length and mass. That leaves out the entropy and the number of equivalent hops, which can add two or more decades, and an error of 0.1 eV is 0.75 decades at 400 °C. Where the barrier is under a few kT, this law doesn't hold.", "one interstitial's passages over the highest saddle": {"100 °C": {"r²SCAN": 8.4, "PBEsol": 12.5, "RPBE": 11.3, "optB86b-vdW": 12.2}, "400 °C": {"r²SCAN": 10.3, "PBEsol": 12.5, "RPBE": 11.9, "optB86b-vdW": 12.3}, "800 °C": {"r²SCAN": 11.1, "PBEsol": 12.5, "RPBE": 12.1, "optB86b-vdW": 12.4}}}, "the lowest form, in r²SCAN": {"form": "The guest lies off the sites, 1.11 Å from the nearest. Empty or shared sites: Mo (1.1 Å from the guest), N (1.2 Å from the guest). An atom of N lies off the sites, 2.02 Å from the guest. An atom of Mo (2.2 Å from the guest) lies off the sites, 2.18 Å from an atom of N.", "guest's nearest atoms' distances, Å": {"N": [2.02, 2.06, 2.16], "Mo": [2.19, 2.25, 2.52, 2.57]}, "guest's Bader charge, e": 0.89, "guest's Bader volume, Å³": 8.6, "guest's moment, μB": 0.0, "relaxation volume, Å³": 16.7, "atoms around the guest (x y z from it, Å)": "N 1.81 -0.06 -0.89; N -0.56 -1.76 -0.91; N -0.48 1.92 -0.85; Mo -1.30 0.12 -1.76; Mo 1.85 -0.04 1.28; Mo -0.52 2.10 1.29; Mo -0.55 -2.22 1.17; Mo 1.64 2.16 -0.68; Mo -2.63 -0.05 1.05; Mo 1.60 -2.26 -0.70; Mo -0.51 -0.07 2.89; Mo 1.45 -0.09 -2.94; Mo -2.67 2.17 -0.64"}, "the highest saddle, in r²SCAN": {"on a hop in which": "the guest moves 0.98 Å and an atom of Mo moves 0.79 Å", "guest's nearest atoms' distances, Å": {"N": [1.98, 2.13, 2.46], "Mo": [2.14, 2.21, 2.45]}, "guest's Bader charge, e": 0.73, "guest's Bader volume, Å³": 9.1, "guest's moment, μB": 0.0, "relaxation volume, Å³": 16.2, "atoms around the guest (x y z from it, Å)": "N 1.08 -0.08 -1.65; N 1.14 1.72 0.50; Mo 1.81 -0.22 1.13; Mo -1.26 -0.15 -1.82; Mo -1.07 2.17 0.38; N 1.14 -2.12 0.48; Mo -1.05 -2.34 0.31; Mo -1.09 -0.09 2.44; Mo 1.13 2.05 -1.58; Mo 1.11 -2.21 -1.64; Mo -3.11 -0.09 0.57; N -0.99 2.04 2.47; N -1.01 -2.23 2.40"}, "path": {"about": "Energies here are r²SCAN's with the quicker settings, over form A, which is the lowest with the final ones. These hops can be repeated without end, and each round advances the guest by 2.13 Å along [0 1 0] on average.", "forms": {"A": {"energy, eV": 0.0, "form": "The guest lies off the sites, 1.11 Å from the nearest. Empty or shared sites: Mo (1.1 Å from the guest), N (1.2 Å from the guest). An atom of N lies off the sites, 2.02 Å from the guest. An atom of Mo (2.2 Å from the guest) lies off the sites, 2.18 Å from an atom of N."}, "B": {"energy, eV": 0.05, "form": "The guest lies off the sites, 1.57 Å from the nearest."}, "C": {"energy, eV": 0.18, "form": "The guest lies off the sites, 1.01 Å from the nearest. Empty or shared site: Mo (1.0 Å from the guest). An atom of Mo (2.2 Å from the guest) lies off the sites, 2.16 Å from an atom of N."}}, "hops": [{"from": "B", "to": "C", "in which": "the guest moves 0.98 Å and an atom of Mo moves 0.79 Å", "top, eV": 0.31}, {"from": "C", "to": "C", "in which": "an atom of Mo moves 0.43 Å, an atom of Mo moves 0.42 Å, an atom of N moves 0.38 Å and an atom of N moves 0.38 Å", "top, eV": 0.31}, {"from": "C", "to": "B", "in which": "the guest moves 0.98 Å and an atom of Mo moves 0.79 Å", "top, eV": 0.31}, {"from": "B", "to": "B", "in which": "the guest moves 1.22 Å", "top, eV": 0.11}]}, "notes_on_the_results": {"doubts": ["With the quicker settings the perfect supercell distorts by itself, and gains 0.18 eV. Its defects may distort it differently, so their energies are uncertain by about that much.", "In r²SCAN this ideal crystal would gain by forming vacancies at any chemical potentials, so a real one probably differs from it, and nothing is given for an equilibrium.", "In at least one method the saddle hardly lies above the resting form, or lies below it, so that method's barrier is too small to resolve at these structures."]}, "run_times": ["r²SCAN relaxation of the perfect supercell, in our DFT code (96 atoms): 57 s on 16 vCPUs (AMD EPYC).", "r²SCAN single points at the full cutoff, on the fine mesh with a search for lower electronic states, and on the coarse mesh, in our DFT code (96 atoms): 766 s on 16 vCPUs (AMD EPYC).", "single points in PBEsol, RPBE, optB86b-vdW, in our DFT code (96 atoms): 130 s on 8 vCPUs (AMD EPYC).", "relaxations of a reference crystal or molecule in each functional, in our DFT code, 8 runs (1 to 6 atoms): 6 to 93 s each on 8 vCPUs (AMD EPYC).", "a search for forms and paths with the learned potential PET-OMat-S 1.0, which only proposes structures, 2 runs (97 atoms): 916 to 2,082 s each on 8 vCPUs (AMD EPYC, Intel Xeon).", "a stretch of the search for the lowest path, which is many r²SCAN relaxations and elastic bands, in our DFT code (97 atoms): 1,092 s on one H100.", "r²SCAN single points at the full cutoff, on the fine mesh with a search for lower electronic states, and on the coarse mesh, in our DFT code, 9 runs (97 atoms): 37 to 56 s each on one H100.", "single points in PBEsol, RPBE, optB86b-vdW, in our DFT code (97 atoms): 39 s on one H100."]}